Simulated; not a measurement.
{"film": "amorphous In–Ga–Zn oxide (In:Ga:Zn = 1:2:1)", "defect": "one F in place of an O", "series": "F atoms in place of O in amorphous In–Ga–Zn oxide (In:Ga:Zn = 1:2:1), from site to site", "method": "Plane-wave PAW DFT in our DFT code, at the one k-point (¼, ¼, ¼) and at the film's own fixed lattice. r²SCAN found the structures, with the middle of a smooth cutoff at 330 eV in the searches and then at 540 eV. HSE06, DD-PBE0 and HISS are single points at those structures, at 510 eV. DD-PBE0 has 1/ε∞ = 0.287 of exact exchange, by the film's calculated ε∞, and HISS is a double range-separated hybrid. An even number of electrons was relaxed without spin, and then tested for a lower magnetic state in r²SCAN, but not in the hybrids. \"HSE06, relaxed\" is no single point, but has each structure converged again in HSE06. At each charge DFT relaxed starting structures about the site. Where a first round of those gave a form of the wanted sort, with an even number of electrons, a learned potential proposed more. The lowest form of that sort was taken, which needn't be the lowest in the cell. Where hops were searched, it then settled, step by step, into any lower minimum that it reaches with its charge kept, either over less than 0.2 eV or, if that minimum is no hop away, by a way no higher than its lowest hop. The film wasn't annealed about it. At +1 it's the ion F⁻ at the chosen O's site, or within 2.5 Å of it. At −1, r²SCAN searched for a form that traps two further electrons on metals, of which one lies within 4.2 Å of that site or of the ion. Where there is none, or the level (+1/−1) lies over the conduction edge, it's a shallow donor as far as this search shows, and any such trap is at most metastable. Its starts had the ion at or beside its site, so that form and level are for an ion that has had no time to diffuse away. Parting into a neutral vacancy and a distant ion is often lower, and is estimated apart, where both were calculated. That adds the vacancy's formation energy to that of the added ion that is its cell's lowest in r²SCAN, with no interaction or barrier. Charge 0 wasn't searched, since all three traps of one electron that we tested gave it to the band in a larger cell. A hop moves the defect by over 1.5 Å, or changes which anions are bonded to each other. It keeps its charge all the way, and in r²SCAN has a barrier back of at least 0.15 eV. Ways on which the charge leaves for a band weren't aimed at, and don't count. A move of under 2.5 Å counts only if the ion both loses a metal and gains one. Changing places with an O was hardly searched. A hop may only cross the void that it's in, and leaving that can take several times as much, so the lowest doesn't show how mobile it is. Its hops were aimed at places between the film's atoms. Most leave its own site vacant, though an O may move in. Those by way of a second vacancy, which may be far lower, weren't searched. A hop's barrier is r²SCAN's highest saddle over the start, with no zero-point energy or correction for images. Where it has several, those within 0.1 eV of that one were tested too, and some lower ones, as where its prefactor is large. Its rate adds the waiting time over any of them that lengthens the wait by a quarter or more in some method. An untested one may still be the slowest. A rate is along that one way, and counts no time in any minimum but the start. A hop's end may fall further. A single hop may be undone, so these aren't the activation energies of diffusion. Climbing-image nudged elastic bands (NEBs) ran towards the likeliest neighbouring minima. A saddle was sought at each hump, and any that converged was relaxed down both sides, until saddles, or NEBs with no hump, joined the two ends, or a few rounds had run. The lowest hops found are given, with each sort of end in turn. Rates are from harmonic transition-state theory with quantum modes and no thermal expansion, times Skodje and Truhlar's tunnelling factor for a parabolic barrier. A prefactor is one saddle's rate divided by exp(−barrier/kT), so it includes the zero-point energy, which the barrier leaves out. Every method's rate has r²SCAN's prefactor, in which any other mode within 15 cm⁻¹ of zero counts as 15. The modes are the whole cell's, at the lower cutoff. Structures and charges are r²SCAN's. A way that was still unjoined after a few rounds of NEBs was dropped, unless those put it under every joined hop, in which case more were run. In, Ga and Zn count as bonded to O, F or N within 2.65, 2.35 and 2.5 Å, and to Cl within 0.35 more. Two anions are bonded within 2.1 Å, or 2.3 with Cl. A metal's count of O leaves out an added O₂. Its bond to O is broken or made if it passes that length by 0.15 Å on both sides.", "film's_making": "The film is modelled by 8 cubic, periodic and stoichiometric cells of 171 atoms, with no surface and no hydrogen of their own. A learned potential cooled each from a melt, at 10 K/ps from 1,900 to 700 K, at no pressure. r²SCAN relaxed the cells to zero pressure, though a cube keeps a shear stress of about 1 GPa, and aged them: it put a vacancy (neutral, and +2) or a proton at each O, or a hydride beside each metal atom, relaxed, undid that and relaxed again, and kept any form that was over 0.04 eV lower with no O–O or metal–metal bond. A wider search can still find lower ones. A sputtered or ALD film isn't made so, and its structure may differ.", "known_errors": "At 14 sites of seven such defects in two compositions, r²SCAN's search was repeated with about twice the starts and paths. Two, of F and Cl in an O's place, found lower starts and hadn't ended. Of the others' 14 lowest barriers, eight stayed within 0.05 eV, and six fell, by 3 to 23%, so a lower hop is often missed. Converged again in cells four times as large, in r²SCAN at the lower cutoff, 13 barriers moved by 0.06 eV (root mean square; 4% of their mean), and one of them by about 20%. Another, which moves 26 atoms, didn't converge there. At the same structures, 94 r²SCAN barriers, none of them O₂'s, differed in VASP by 0.05 eV (root mean square; 4% of their mean), and the oxide ion's by 9%. Against the RPA at the same structures, 131 barriers of F, Cl, N₂ and the oxide ion differed by 8% in r²SCAN, 4% in HSE06, 5% in DD-PBE0 and 14% in HISS (root mean squares, over their mean of 1.3 eV). These defects' prefactors weren't tested, and nor was the harmonic approximation.", "lab_check": "We know of no measured barrier or rate that is surely this defect's, so these values are unchecked.", "cell": {"atoms": "In18 Ga36 Zn18 O99", "side_Å": 13.03, "film's_density_g/cm³": 5.66}, "site": "cell 5, site 157 (In2GaZn), an O that was chosen at random, apart from its cell's others", "charges": [{"charge": "+1", "start": {"it_is": "a fluoride ion", "its_anions": [{"atom": "F", "its_metals_(and_how_many_O_each_has)": "Zn at 2.11 Å (3 O), In at 2.22 Å (5 O), In at 2.30 Å (5 O)", "Bader_charge_e": -0.81}]}, "search": "18 relaxations at neighbouring places, 13 NEBs and 14 saddles, some of which may be the same", "hops": [{"hop": "F moves to another place", "its_move_Å": 3.66, "its_metals": {"kept": "none", "lost": "In2Zn", "gained": "Ga2"}, "from_its_site_at_the_start_and_the_end_Å": [0.2, 3.5], "an_O_ends_within_1_Å_of_where_it_was": false, "saddles_on_the_way": 1, "film's_change": {"furthest_move": "F by 3.66 Å", "move_over_0.5_Å": "1 F"}, "saddle": {"its_unstable_mode_moves_most": "F", "its_anions": [{"atom": "F", "its_metals_(and_how_many_O_each_has)": "Ga at 1.84 Å (4 O)", "Bader_charge_e": -0.8}], "atoms_within_3.5_Å_of_the_moving_F_xyz": "F 0.00 0.00 0.00; Ga 1.32 0.84 -0.98; O 1.93 -1.05 -1.16; O 0.59 2.47 -0.12; Ga 0.37 -2.19 -1.30; O -2.29 -0.88 0.91; O 0.43 -2.49 0.76; Zn 0.05 2.31 1.65; Ga -1.11 -2.06 1.70; O -0.94 1.09 2.63; Ga -2.51 0.73 1.69; In 2.44 -1.76 0.81; O 1.04 1.38 -2.66; O -1.41 -2.62 -1.36; Zn -2.88 -1.38 -0.93", "imaginary_wavenumber_cm⁻¹": 121}, "end": {"it_is": "a fluoride ion", "its_anions": [{"atom": "F", "its_metals_(and_how_many_O_each_has)": "Ga at 1.94 Å (5 O), Ga at 2.00 Å (4 O)", "Bader_charge_e": -0.79}]}, "end_over_the_start_eV": {"r²SCAN": 1.41, "HSE06": 1.48, "DD-PBE0": 1.52, "HISS": 1.67, "HSE06, relaxed": 1.47}, "barrier_eV": {"r²SCAN": 1.98, "HSE06": 2.02, "DD-PBE0": 2.07, "HISS": 2.22, "HSE06, relaxed": 2.02}, "barrier's_range_across_methods": {"eV": 0.24, "percent_of_their_mean": 12}, "zero-point_change_eV": -0.02, "rates": {"100 °C": {"prefactor_THz": 6.4, "log10_of_the_rate_per_second": {"r²SCAN": -13.9, "HSE06": -14.5, "DD-PBE0": -15.2, "HISS": -17.2, "HSE06, relaxed": -14.5}, "range_in_decades": 3.3}, "250 °C": {"prefactor_THz": 6.1, "log10_of_the_rate_per_second": {"r²SCAN": -6.3, "HSE06": -6.7, "DD-PBE0": -7.2, "HISS": -8.6, "HSE06, relaxed": -6.7}, "range_in_decades": 2.3}, "400 °C": {"prefactor_THz": 6.0, "log10_of_the_rate_per_second": {"r²SCAN": -2.0, "HSE06": -2.4, "DD-PBE0": -2.7, "HISS": -3.9, "HSE06, relaxed": -2.4}, "range_in_decades": 1.8}}}], "barriers_of_the_other_hops_that_were_found,_in_r²SCAN_at_the_lower_cutoff_eV": [2.73, 3.07, 3.13]}], "note_on_the_runs": "A run of rough relaxations has up to four, with the time of all and the steps of the longest.", "run_times": ["rough r²SCAN relaxations of a search, in our DFT code, 5 runs (171 atoms): 256 to 2,415 s each on 4 vCPUs (AMD EPYC, Intel Xeon).", "rough r²SCAN bands, with their saddles and descents, in our DFT code, 13 runs (171 atoms): 229 to 3,709 s each on 4 vCPUs (AMD EPYC, Intel Xeon).", "r²SCAN saddle search and single point, in our DFT code (171 atoms): 193 s on 8 vCPUs (AMD EPYC).", "single points in HSE06, DD-PBE0, HISS, with the search for lower states, in our DFT code, 2 runs (171 atoms): 51 to 54 s each on one H100.", "HSE06 saddle search and single point, in our DFT code (171 atoms): 28 s on one H100.", "r²SCAN relaxation and single point, in our DFT code (171 atoms): 195 s on 8 vCPUs (AMD EPYC).", "HSE06 relaxation and single point, in our DFT code (171 atoms): 25 s on one H100.", "the whole cell's rough r²SCAN force constants, by finite differences, in our DFT code, 2 runs (171 atoms): 213 to 235 s each on one H100."]}